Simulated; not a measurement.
{"property": "segregation of a dopant, solute or vacancy to a planar fault", "host": "InN", "host_structure": "wurtzite", "fault": "I1 stacking fault on (0 0 0 1)", "guest": "Ge on a site of In, at a charge of +1", "series": ["Guests on sites of In at the I1 stacking fault on (0 0 0 1) in wurtzite InN"], "definition": "A segregation energy is that of the cell with the guest at a site, less that with it at the reference, 12.5 Å from the fault's middle. A negative one means that the fault binds the guest. The cell has a uniform background of opposite charge, and no free carriers. The record is for this charge alone, which needn't be the stable one. The fault is polar: in r²SCAN an electron's potential energy steps by −0.099 eV across it, as the height rises towards the cation face. So a positive guest lies 0.099 eV higher anywhere above the fault, until free carriers screen the step. Its energies are shifted to count from the crystal on the other side, with the repeated cell's own field taken out. Every method takes r²SCAN's step, so they agree more than they otherwise would.", "method": "r²SCAN, with plane waves and PAW, in a fixed periodic cell of 216 sites, in which the faults lie 26 Å apart and the guest 12.3 Å from its images. The learned potential PET-MAD, which knows no charge, relaxed 24 starts, with the guest or its neighbours pushed off each site. r²SCAN relaxed every atom, from each ideal site, shaken and without symmetry. The plane waves faded out smoothly about a cutoff of 510 eV, with Gaussian smearing of 0.01 eV, and energies are taken to zero width. The k-mesh was 2×2×1, shifted off Γ. The DFT code's search for lower electronic states ran on each final structure, and included magnetic ones. HSE06 and PBEsol repeated the main sites as single points on r²SCAN's structures, at 480 and 480 eV. The structures were scaled by 0.998 for PBEsol, which brings the pure host to that functional's own volume. There is no spin–orbit coupling, and no vibration or temperature. Neighbours are listed out to 2.64 Å, or to 1.22 times the nearest one's distance if that is more.", "known_errors": "No segregation energy has been checked against a measurement. Wider or longer cells moved ten guests' energies by 0.003 eV (3%) on average, and at most by 0.019. A search with about three times the starts, and harder shakes, changed one of 32 cases drawn at random by over 0.01 eV: an interstitial H, by 0.08. None of those guests had a lone pair.", "segregation_energy_on_the_site_nearest_the_fault's_middle_eV": {"r2SCAN": 0.034, "HSE06": 0.037, "PBEsol": 0.03}, "agreement": "The methods agree on the sign. They span 0.007, or 21% of their mean size.", "lowest_site_near_the_fault": {"height_ang": -3.95, "segregation_energy_eV": {"r2SCAN": 0.001, "HSE06": -0.003, "PBEsol": 0.004}}, "sites": [{"height_ang": -1.09, "segregation_energy_eV": {"r2SCAN": 0.034, "HSE06": 0.037, "PBEsol": 0.03}, "r2SCAN": {"without_the_guest": {"stacking": "cubic", "neighbours_ang": "3 N at 2.163, 1 N at 2.176", "bader_charge_e": 1.55}, "neighbours_ang": "4 N at 1.914", "move_off_the_site_ang": 0.0, "bader_charge_e": 2.01, "gap_on_a_mesh_that_misses_the_band_edges_eV": 1.01}}, {"height_ang": 1.78, "segregation_energy_eV": {"r2SCAN": 0.093, "HSE06": 0.096, "PBEsol": 0.092}, "r2SCAN": {"without_the_guest": {"stacking": "hexagonal", "neighbours_ang": "3 N at 2.164, 1 N at 2.170", "bader_charge_e": 1.54}, "neighbours_ang": "4 N at 1.915", "move_off_the_site_ang": 0.01, "bader_charge_e": 2.01, "gap_on_a_mesh_that_misses_the_band_edges_eV": 0.98}}, {"height_ang": -3.95, "segregation_energy_eV": {"r2SCAN": 0.001, "HSE06": -0.003, "PBEsol": 0.004}, "r2SCAN": {"without_the_guest": {"stacking": "hexagonal", "neighbours_ang": "3 N at 2.162, 1 N at 2.169", "bader_charge_e": 1.55}, "neighbours_ang": "4 N at 1.914", "move_off_the_site_ang": 0.01, "bader_charge_e": 2.02, "gap_on_a_mesh_that_misses_the_band_edges_eV": 1.03}}, {"height_ang": 4.65, "segregation_energy_eV": {"r2SCAN": 0.1}, "r2SCAN": {"without_the_guest": {"stacking": "hexagonal", "neighbours_ang": "3 N at 2.162, 1 N at 2.170", "bader_charge_e": 1.55}, "neighbours_ang": "4 N at 1.913", "move_off_the_site_ang": 0.01, "bader_charge_e": 2.02, "gap_on_a_mesh_that_misses_the_band_edges_eV": 0.98}}, {"height_ang": 10.37, "segregation_energy_eV": {"r2SCAN": 0.099}, "r2SCAN": {"without_the_guest": {"stacking": "hexagonal", "neighbours_ang": "3 N at 2.162, 1 N at 2.170", "bader_charge_e": 1.55}, "neighbours_ang": "4 N at 1.913", "move_off_the_site_ang": 0.01, "bader_charge_e": 2.02, "gap_on_a_mesh_that_misses_the_band_edges_eV": 1.0}}, {"height_ang": -12.54, "role": "the reference", "stands_at_eV": 0.0, "r2SCAN": {"without_the_guest": {"stacking": "hexagonal", "neighbours_ang": "3 N at 2.162, 1 N at 2.170", "bader_charge_e": 1.55}, "neighbours_ang": "4 N at 1.913", "move_off_the_site_ang": 0.01, "bader_charge_e": 2.02, "gap_on_a_mesh_that_misses_the_band_edges_eV": 1.02}}], "clean_fault_r2SCAN": {"energy_mJ_per_m2": 40.8, "expansion_along_the_normal_ang": 0.02, "volume_for_each_site_ang3": 15.6}, "perfect_crystal_r2SCAN": {"space_group": "P6_3mc (186)", "unstrained_cell_to_which_the_indices_refer": {"a_ang": 3.548, "b_ang": 3.548, "c_ang": 5.722, "alpha": 90.0, "beta": 90.0, "gamma": 120.0}, "bulk_modulus_at_fixed_shape_and_sites_GPa": 140, "unstrained_gap_eV": 0.08}, "structures_r2SCAN": {"about": "The atoms are those nearest the guest, in Å from it, with z along the fault's normal.", "cell_ang": [[10.643, -6.145, 0.0], [0.0, 12.289, 0.0], [-1.774, 1.024, 25.769]], "at_a_height_of_-1.09_ang": ["Ge 0.000 0.000 0.000", "N 1.567 -0.905 -0.625", "N -1.567 -0.905 -0.625", "N 0.000 1.809 -0.625", "N 0.000 0.000 1.915", "In 0.000 -2.037 2.823", "In 1.764 1.018 2.823", "In -1.764 1.018 2.823", "In 1.739 -1.004 -2.853", "In -1.739 -1.004 -2.853", "In 0.000 2.008 -2.853", "In 1.767 3.030 -0.001", "In 3.508 0.015 -0.001", "In -1.741 -3.046 -0.001", "In 1.741 -3.046 -0.001", "In -3.508 0.015 -0.001", "In -1.767 3.031 -0.001", "N 0.000 0.000 -3.593"], "at_the_reference": ["Ge 0.000 0.000 0.000", "N 0.000 0.000 1.911", "N -1.567 -0.905 -0.624", "N 1.567 -0.905 -0.624", "N 0.000 1.810 -0.624", "In -1.763 -1.018 2.808", "In 1.764 -1.018 2.808", "In 0.000 2.037 2.808", "In -1.740 -1.004 -2.853", "In 1.740 -1.004 -2.853", "In 0.000 2.009 -2.853", "In 1.773 3.028 -0.006", "In 3.509 0.021 -0.006", "In -1.736 -3.049 -0.006", "In 1.736 -3.049 -0.006", "In -3.509 0.021 -0.006", "In -1.773 3.028 -0.006", "N 0.000 0.000 -3.592"]}, "run_times": ["r²SCAN relaxation of the perfect crystal, in the DFT code (4 atoms): 14 s on 8 vCPUs (AMD EPYC).", "r²SCAN relaxation of a fault, with single points of it and of the perfect crystal, in the DFT code, 2 runs (18 to 34 atoms): 140 to 239 s each on 16 vCPUs (AMD EPYC, Intel Xeon).", "a search of a guest's sites and forms on the learned potential PET-MAD (216 atoms): 149 s on 16 vCPUs (AMD EPYC).", "r²SCAN runs of the wide cell without a guest, in the DFT code, 2 runs (216 atoms): 55 to 761 s each on 16 vCPUs (Intel Xeon).", "r²SCAN relaxation and single point of a guest at one site, in the DFT code, 6 runs (216 atoms): 395 to 2,024 s each on 16 vCPUs (AMD EPYC, Intel Xeon).", "HSE06 single points on r²SCAN's structures, in the DFT code (216 atoms): 4,680 s on 32 vCPUs (AMD EPYC 9755).", "PBEsol search for the perfect crystal's volume, in the DFT code (4 atoms): 5 s on 8 vCPUs (AMD EPYC).", "PBEsol single points on r²SCAN's structures, in the DFT code, 4 runs (216 atoms): 269 to 1,529 s each on 16 vCPUs (AMD EPYC, Intel Xeon)."]}